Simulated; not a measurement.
{"series": "The Σ21 (4-21)[11-2] symmetric tilt boundary in CsCl type crystals", "what_changes": "the crystal", "about": "These values are gathered from the members' own records, and the series may have further members that aren't given here. A pair of members is compared in the methods that have both. The methods disagree on it if two put it in opposite orders, each by more than any stated margin, and it's otherwise too close to tell if one is within that margin. Signs are counted likewise. A percentage is null where the mean size is within the margin. Agreement between methods doesn't show that they're right.", "quantities": [{"quantity": "the boundary's energy, in J/m²", "methods_and_checks": [{"for": ["CoAl"], "about": "DFT at 0 K in the DFT code, on the lowest form that a search with potentials found, but for any that was set aside. The boundary has the crystal's own composition. The parted faces keep the boundary's repeat, with no larger reconstruction, and may keep part of the boundary. A larger repeat or a further search may find a weaker cut. Our energies of conducting compounds' boundaries have no lab check, as we found no usable measurement."}, {"for": ["NiAl", "RhAl", "RuAl"], "about": "DFT at 0 K in the DFT code, on the lowest form that a search with potentials found, but for any that was set aside. r²SCAN relaxed it, and PBEsol and RPBE are single points, scaled to their own bulk volumes. The boundary has the crystal's own composition. The parted faces keep the boundary's repeat, with no larger reconstruction, and may keep part of the boundary. A larger repeat or a further search may find a weaker cut. Our energies of conducting compounds' boundaries have no lab check, as we found no usable measurement."}], "members": [{"member": "CoAl"}, {"member": "NiAl", "r²SCAN": 1.264, "PBEsol": 1.162, "RPBE": 1.039}, {"member": "RhAl", "r²SCAN": 1.694, "PBEsol": 1.65, "RPBE": 1.442}, {"member": "RuAl", "r²SCAN": 1.715, "PBEsol": 1.702, "RPBE": 1.518}]}, {"quantity": "the work of separation, in J/m²", "methods_and_checks": [{"for": ["CoAl"], "about": "DFT at 0 K in the DFT code, on the lowest form that a search with potentials found, but for any that was set aside. The boundary has the crystal's own composition. The parted faces keep the boundary's repeat, with no larger reconstruction, and may keep part of the boundary. A larger repeat or a further search may find a weaker cut. Our energies of conducting compounds' boundaries have no lab check, as we found no usable measurement."}, {"for": ["NiAl", "RhAl", "RuAl"], "about": "DFT at 0 K in the DFT code, on the lowest form that a search with potentials found, but for any that was set aside. r²SCAN relaxed it, and PBEsol and RPBE are single points, scaled to their own bulk volumes. The boundary has the crystal's own composition. The parted faces keep the boundary's repeat, with no larger reconstruction, and may keep part of the boundary. A larger repeat or a further search may find a weaker cut. Our energies of conducting compounds' boundaries have no lab check, as we found no usable measurement."}], "members": [{"member": "CoAl"}, {"member": "NiAl", "r²SCAN": 3.53, "PBEsol": 3.66, "RPBE": 2.88}, {"member": "RhAl", "r²SCAN": 3.04, "PBEsol": 3.26, "RPBE": 2.46}, {"member": "RuAl", "r²SCAN": 3.71, "PBEsol": 4.04, "RPBE": 3.19}]}, {"quantity": "the excess volume, in Å³/Å²", "methods_and_checks": [{"for": ["CoAl"], "about": "DFT at 0 K in the DFT code, on the lowest form that a search with potentials found, but for any that was set aside. The boundary has the crystal's own composition. The parted faces keep the boundary's repeat, with no larger reconstruction, and may keep part of the boundary. A larger repeat or a further search may find a weaker cut. Our energies of conducting compounds' boundaries have no lab check, as we found no usable measurement."}, {"for": ["NiAl", "RhAl", "RuAl"], "about": "DFT at 0 K in the DFT code, on the lowest form that a search with potentials found, but for any that was set aside. r²SCAN relaxed it, and PBEsol and RPBE are single points, scaled to their own bulk volumes. The boundary has the crystal's own composition. The parted faces keep the boundary's repeat, with no larger reconstruction, and may keep part of the boundary. A larger repeat or a further search may find a weaker cut. Our energies of conducting compounds' boundaries have no lab check, as we found no usable measurement."}], "members": [{"member": "CoAl"}, {"member": "NiAl", "r²SCAN": 0.38}, {"member": "RhAl", "r²SCAN": 0.46}, {"member": "RuAl", "r²SCAN": 0.39}]}]}